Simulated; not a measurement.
{"formula": "K2La4Cu4S9", "space_group": "C2/m", "property": "Bader charges", "method": {"name": "r²SCAN, with Bader's analysis of the density", "program": "our DFT code", "known_error": "In our tests on over 100 crystals, our DFT code's and VASP's mean charges of an element differed by 0.01 e in the median, and by about 0.3 e at most, in perchlorates, where our DFT code's match a calculation with all the electrons."}, "notes": ["Sites are numbered by element in the order of the structure's list, and are given only where an element's atoms differ by 0.05 e or more.", "A Bader charge is not an oxidation state: in a salt it's usually smaller, and in an alloy it also counts how the atoms share the space.", "Our own script averages the atoms' charges, and gives any maximum of the density on a bond between two like atoms of a non-metal or metalloid to those atoms.", "The remaining notes are on the crystal's structure and ground state.", "r²SCAN puts Cu's and Ag's filled d levels too high, so such a compound's gap is typically 0.6 to 1.1 eV too narrow, and can close."], "values": {"mean_charges_e": {"K": 0.84, "La": 1.87, "Cu": 0.44, "S": -1.21}, "charges_of_unlike_sites_e": {"S1": -1.35, "S2": -1.17, "S3": -1.26, "S4": -1.18, "S5": -1.18}, "mean_basin_volumes_Å3": {"K": 20.9, "La": 21.0, "Cu": 15.7, "S": 29.7}}, "structure": {"cell": {"a": 13.988, "b": 4.087, "c": 16.809, "beta": 108.37}, "sites": [["K", "4i", 0.0219, 0, 0.7796], ["La", "4i", 0.2172, 0, 0.607], ["La", "4i", 0.3435, 0, 0.9432], ["Cu", "4i", 0.2525, 0, 0.2231], ["Cu", "4i", 0.438, 0, 0.5917], ["S", "2a", 0, 0, 0], ["S", "4i", 0.1385, 0, 0.4227], ["S", "4i", 0.3056, 0, 0.1047], ["S", "4i", 0.3394, 0, 0.7758], ["S", "4i", 0.3933, 0, 0.3472]], "relaxed_in": "r²SCAN", "starting_structure": "a guess, made by putting other elements into another crystal's structure, and relaxing or resizing it with learned potentials"}, "ground_state": {"method": "r²SCAN", "program": "our DFT code", "energy_above_hull_meV_per_atom": 26, "magnetic_order": "none"}, "run_times": {"this_property": ["Our DFT code, r²SCAN single point with Bader charges (19 atoms, 90 k-points): 25 s on 16 vCPUs (Intel Xeon)."]}}